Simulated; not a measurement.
{"material": "F-43m ZnSe(100) on Cmcm BaZnOS(010)", "family": "junctions of semiconductors and insulators", "design": {"substrate": "BaZnOS", "film": "ZnSe", "fit": 1}, "method": "One abrupt interface between two stoichiometric slabs in vacuum, at 0 K, with the film strained to the substrate. Indices are on the axes of each space group's standard setting. Each crystal was relaxed beforehand in r²SCAN+rVV10 in VASP. The learned potential PET-MAD ranked its faces and endings, and with D3 chose the arrangement, and but for magnetic metals and some other magnets set the film's thinning and inner displacements and each slab's far face, which DFT holds as they are. r²SCAN+rVV10 in our DFT code (PAW, 480 eV, dipole correction) relaxed up to 6 Å on each side of the interface, and the same atoms of each slab alone, for up to three pairs of endings. The values are those of the pair with the highest work of separation less the cost of its two cuts, which is the potential's less what the bare slabs gain in DFT. Band edges are those of the unstrained bulk crystals in HSE06, plus any spin–orbit shift from r²SCAN in VASP, lined up by the atoms' potentials in each slab's middle, and followed to the interface along any field there.", "check_against_measurements": {"summary": "The valence offsets were compared with published measurements on 103 pairs, whatever face was measured, and the conduction offsets on 40, many of them derived from measured gaps. They were 0.91 and 0.93 eV off (root mean square). Half of the valence offsets were within 0.38 eV, but 19 missed by over 1 eV, and the worst by 3.9 eV. Sorted afterwards, those with a face that is said to be made neutral by a partly filled plane, or with a warning of a field, did no better than predicting no change, and those with a gap of over 6 eV were about 1.2 eV off. The work and the dipole are unchecked. About a fifth of the library was added after this comparison: most of its magnets, ordered alloys and semimetals, every crystal of over 24 atoms, and those with Pr, Nd or a noble gas.", "properties": {"valence offset": {"bar": "missed, with a mean error in a change of 0.92 eV, against a bar of 0.35 and 1.76 for predicting no change", "least_change_taken_as_resolved": "0.95 eV"}, "conduction offset": {"bar": "missed, with a mean error in a change of 0.70 eV, against a bar of 0.35 and 1.42 for predicting no change", "least_change_taken_as_resolved": "0.95 eV"}}}, "known_limit": "Our DFT code often warns that a k-mesh, which is shifted off Γ, lacks the crystal's symmetry. For 107 bulk crystals with that warning, the HSE06 gaps were within 0.1 eV of VASP's. Its effect on the slabs is untested.", "warnings": ["Nothing tests how far the two crystals would react in time, or whether this interface could be grown. Other faces, endings or oxygen contents can give very different values."], "caution": "Some of these results are doubtful; see the notes after them.", "substrate": {"formula": "BaZnOS", "space_group": "Cmcm", "lattice_lengths_A": [3.932, 12.838, 6.094], "face": "(010)", "cells_in_the_ending": 1, "outer_planes_before_relaxing": "S, BaZn at 1.2 Å, O₂ at 2.5 Å", "on_the_relaxed_bare_face": "each element's outermost atom lies at a depth of 0.0 Å for S, 1.2 Å for Zn, 1.2 Å for Ba and 2.5 Å for O", "hse06_gap_eV": 3.38, "r2scan_rvv10_gap_without_spin_orbit_coupling_eV": 2.62, "spin_orbit_coupling_included": true, "bare_ionisation_energy_eV": 6.26, "bare_electron_affinity_eV": 2.89}, "film": {"formula": "ZnSe", "space_group": "F-43m", "lattice_lengths_A": [5.645, 5.645, 5.645], "face": "(100)", "cells_in_the_ending": 2, "outer_planes_before_relaxing": "Zn, Se₂ at 1.4 Å, Zn₂ at 2.8 Å", "on_the_relaxed_bare_face": "each element's outermost atom lies at a depth of 0.0 Å for Zn and 0.1 Å for Se", "note": "The lattice lengths are the unstrained crystal's, and the bare levels the strained film's.", "hse06_gap_eV": 2.34, "r2scan_rvv10_gap_without_spin_orbit_coupling_eV": 1.87, "spin_orbit_coupling_included": true, "bare_ionisation_energy_eV": 5.83, "bare_electron_affinity_eV": 3.48}, "fit": "6 cells of ZnSe(100) on 4 of BaZnOS(010), with [011] along [100], in 95.9 Å² and 180 atoms; the film is strained by +1.8% and −1.5% in the plane and −0.1% along its normal", "values": {"valence_offset_eV": 1.25, "conduction_offset_eV": 0.21, "work_of_separation_J_per_m2": 0.55, "shortest_distance_across_A": 2.36, "interface_dipole_eV": 0.81, "alignment": "staggered (type II), with the lower conduction edge in BaZnOS and the higher valence edge in ZnSe"}, "standard_errors": {}, "definitions": {"valence_offset_eV": "The film's valence edge less the substrate's.", "conduction_offset_eV": "The film's conduction edge less the substrate's.", "work_of_separation_J_per_m2": "The energy to part the interface into two relaxed slabs, with the film still strained.", "shortest_distance_across_A": "The shortest distance between an atom of the substrate and one of the film.", "interface_dipole_eV": "How far joining raises the film's levels against the substrate's, from where a common vacuum level puts them."}, "search": ["the learned potential PET-MAD, with D3's dispersion, relaxed 32 placings of 2 pairs of endings, and has a work of separation of 0.56 J/m² for this one", "BaZnOS ends, before relaxing and in one cell of its face, in S, BaZn at 1.2 Å, O₂ at 2.5 Å", "ZnSe(100) is made neutral by a partly filled outer plane, and ends, before relaxing and in 2 cells of its face, in Zn, Se₂ at 1.4 Å, Zn₂ at 2.8 Å"], "other_endings": ["in the same DFT with ZnSe ending in Se, Zn₂ at 1.4 Å, Se₂ at 2.8 Å, which ranks 0.32 J/m² behind: valence offset +0.66 eV, conduction offset −0.37 eV, dipole +1.61 eV and work of separation 0.52 J/m², with a bare ionisation energy of 7.21 eV for ZnSe and Zn–S nearest across (its joined cell's furthest atom, of Se, moved 1.48 Å; less sure, for a rearranged joined cell)"], "bonding": "shortest distance across 2.36 Å (Zn–S, the film's atom first); contacts within 1.17 times their covalent radii and 0.7 Å of both atoms' shortest: Zn–S 3.1 per nm² at 2.36–2.37 Å, Se–Ba 4.2 per nm² at 3.84–3.85 Å", "structure": {"cell_A": [[-7.864, 0.0, 0.0], [-3.932, -12.189, 0.0], [0.0, 0.0, 50.4]], "symbols": "S Ba Zn O O Zn Ba S S Ba Zn O O Zn Ba S S Ba Zn O O Zn Ba S S Ba Zn O O Zn Ba S S Ba Zn O O Zn Ba S S Ba Zn O O Zn Ba S S Ba Zn O O Zn Ba S S Ba Zn O O Zn Ba S S Ba Zn O O Zn Ba S S Ba Zn O O Zn Ba S S Ba Zn O O Zn Ba S S Ba Zn O O Zn Ba S Zn Se Se Zn Zn Se Se Zn Zn Se Se Zn Zn Se Se Zn Zn Se Se Zn Zn Se Se Zn Zn Se Se Zn Zn Se Se Zn Zn Se Se Zn Zn Se Se Zn Zn Se Se Zn Zn Se Se Zn Zn Se Se Zn Zn Se Se Zn Zn Se Se Zn Zn Se Se Zn Zn Se Se Zn Zn Se Se Zn Zn Se Se Zn Zn Se Se Zn Zn Se Se Zn", "substrate_atoms": 96, "positions_from_the_learned_potential_A": [[-5.9, -4.57, 6.53], [-5.9, -1.53, 7.69], [-7.87, -4.57, 7.69], [-7.87, -3.02, 8.99], [-7.87, -6.13, 8.98], [-3.93, -1.52, 10.28], [-5.89, -4.57, 10.33], [-5.9, -1.52, 11.47], [-7.86, -4.57, 12.92], [-7.86, -1.52, 14.03], [-5.9, -4.57, 14.14], [-5.9, -3.05, 15.41], [-5.9, -6.09, 15.41], [-5.9, -1.52, 16.67], [-3.93, -4.57, 16.78], [-7.86, -1.52, 17.89], [-5.9, -4.59, 19.28], [-5.9, -1.53, 20.47], [-7.81, -4.59, 20.54], [-7.83, -3.11, 21.81], [-7.77, -6.09, 21.85], [-3.88, -1.53, 23.02], [-5.9, -4.64, 23.35], [-5.9, -1.52, 24.08], [-1.97, -4.57, 6.53], [-1.96, -1.53, 7.69], [-3.93, -4.57, 7.69], [-3.94, -3.02, 8.99], [-3.93, -6.13, 8.98], [-7.86, -1.52, 10.28], [-1.96, -4.57, 10.33], [-1.97, -1.52, 11.47], [-3.93, -4.57, 12.92], [-3.93, -1.52, 14.03], [-1.97, -4.57, 14.14], [-1.97, -3.05, 15.41], [-9.83, -6.09, 15.41], [-1.97, -1.52, 16.67], [-7.86, -4.57, 16.78], [-3.93, -1.52, 17.89], [-1.97, -4.6, 19.38], [-1.97, -1.52, 20.4], [-3.99, -4.59, 20.55], [-3.97, -3.11, 21.82], [-4.03, -6.09, 21.85], [-7.92, -1.53, 23.02], [-1.96, -4.46, 23.08], [-1.97, -1.53, 24.17], [-5.9, -10.66, 6.53], [-5.9, -7.62, 7.69], [-7.87, -10.67, 7.69], [-7.87, -9.12, 8.99], [-3.93, -0.04, 8.98], [-3.93, -7.62, 10.28], [-5.89, -10.66, 10.33], [-5.9, -7.62, 11.47], [-7.86, -10.67, 12.92], [-7.86, -7.62, 14.03], [-5.9, -10.67, 14.14], [-5.9, -9.14, 15.41], [-1.97, 0.0, 15.41], [-5.9, -7.62, 16.67], [-3.93, -10.67, 16.78], [-7.86, -7.62, 17.89], [-5.9, -10.62, 19.38], [-5.9, -7.6, 20.44], [-7.92, -10.65, 20.55], [-7.97, -9.18, 21.88], [-7.88, -12.16, 21.79], [-3.93, -7.62, 23.09], [-5.89, -10.78, 23.08], [-5.9, -7.75, 24.26], [-9.83, -10.66, 6.53], [-9.83, -7.62, 7.69], [-3.93, -10.67, 7.69], [-3.94, -9.12, 8.99], [-7.87, -0.04, 8.98], [-7.86, -7.62, 10.28], [-9.83, -10.66, 10.33], [-9.83, -7.62, 11.47], [-3.93, -10.67, 12.92], [-3.93, -7.62, 14.03], [-9.83, -10.67, 14.14], [-9.83, -9.14, 15.41], [-5.9, 0.0, 15.41], [-9.83, -7.62, 16.67], [-7.86, -10.67, 16.78], [-3.93, -7.62, 17.89], [-9.83, -10.64, 19.28], [-9.83, -7.64, 20.44], [-3.88, -10.65, 20.55], [-3.84, -9.18, 21.88], [-11.78, -12.16, 21.78], [-7.87, -7.62, 23.09], [-9.83, -10.58, 23.36], [-9.83, -7.48, 24.26], [-3.94, -3.55, 43.87], [-3.93, -1.31, 43.77], [-7.86, -1.74, 43.77], [-9.83, -9.65, 42.29], [-5.9, -1.52, 42.28], [-5.89, -3.56, 40.89], [-9.84, -11.68, 40.89], [-3.93, -3.55, 39.45], [-7.86, -3.55, 39.45], [-3.93, -1.52, 38.07], [-7.86, -1.52, 38.07], [-9.83, -9.65, 36.63], [-5.9, -1.52, 36.63], [-5.9, -3.55, 35.25], [-9.83, -11.68, 35.25], [-3.93, -11.68, 33.81], [-7.86, -11.68, 33.81], [-3.93, -1.52, 32.43], [-7.86, -1.52, 32.43], [-9.83, -9.62, 30.98], [-5.9, -1.52, 30.99], [-5.9, -3.58, 29.66], [-9.83, -11.65, 29.66], [-3.95, -11.67, 28.25], [-7.84, -11.67, 28.24], [-3.7, -1.52, 26.98], [-8.11, -1.52, 26.98], [-5.9, -1.52, 26.4], [-7.87, -7.62, 43.87], [-7.86, -5.37, 43.77], [-3.93, -5.8, 43.77], [-1.97, -1.52, 42.29], [-1.97, -5.59, 42.28], [-9.82, -7.62, 40.89], [-1.97, -3.56, 40.89], [-7.86, -7.62, 39.45], [-3.93, -7.62, 39.45], [-7.86, -5.59, 38.07], [-3.93, -5.59, 38.07], [-1.96, -1.52, 36.63], [-1.96, -5.59, 36.63], [-9.83, -7.62, 35.25], [-1.96, -3.55, 35.25], [-3.93, -3.55, 33.81], [-7.86, -3.55, 33.81], [-7.86, -5.59, 32.43], [-3.93, -5.59, 32.43], [-1.96, -1.52, 30.99], [-1.96, -5.63, 31.0], [-9.83, -7.6, 29.51], [-1.97, -3.61, 29.69], [-3.92, -3.57, 28.25], [-7.88, -3.57, 28.25], [-7.67, -5.48, 26.66], [-4.14, -5.48, 26.66], [-1.97, -6.1, 26.16], [-3.94, -11.68, 43.87], [-3.93, -9.43, 43.77], [-7.86, -9.86, 43.77], [-5.9, -5.59, 42.29], [-5.9, -9.65, 42.28], [-5.89, -11.68, 40.89], [-5.91, -7.62, 40.89], [-3.93, -11.68, 39.45], [-7.86, -11.68, 39.45], [-3.93, -9.65, 38.07], [-7.86, -9.65, 38.07], [-5.9, -5.59, 36.63], [-5.9, -9.65, 36.63], [-5.9, -11.68, 35.25], [-5.9, -7.62, 35.25], [-7.86, -7.62, 33.81], [-3.93, -7.62, 33.81], [-3.93, -9.65, 32.43], [-7.86, -9.65, 32.43], [-5.9, -5.61, 30.98], [-5.9, -9.6, 31.0], [-5.9, -11.63, 29.69], [-5.9, -7.63, 29.51], [-7.87, -7.62, 28.03], [-3.93, -7.62, 28.03], [-3.73, -9.75, 26.66], [-8.06, -9.75, 26.66], [-5.9, -9.13, 26.16]], "relaxed_positions_A": [[-5.9, -4.57, 6.53], [-5.9, -1.53, 7.69], [-7.87, -4.57, 7.69], [-7.87, -3.02, 8.99], [-7.87, -6.13, 8.98], [-3.93, -1.52, 10.28], [-5.89, -4.57, 10.33], [-5.9, -1.52, 11.47], [-7.86, -4.57, 12.92], [-7.86, -1.52, 14.03], [-5.9, -4.57, 14.14], [-5.9, -3.05, 15.41], [-5.9, -6.09, 15.41], [-5.9, -1.52, 16.67], [-3.93, -4.57, 16.78], [-7.86, -1.52, 17.89], [-5.9, -4.59, 19.27], [-5.9, -1.53, 20.48], [-7.81, -4.6, 20.54], [-7.83, -3.11, 21.8], [-7.77, -6.08, 21.85], [-3.89, -1.53, 23.01], [-5.9, -4.64, 23.35], [-5.9, -1.52, 24.08], [-1.97, -4.57, 6.53], [-1.96, -1.53, 7.69], [-3.93, -4.57, 7.69], [-3.94, -3.02, 8.99], [-3.93, -6.13, 8.98], [-7.86, -1.52, 10.28], [-1.96, -4.57, 10.33], [-1.97, -1.52, 11.47], [-3.93, -4.57, 12.92], [-3.93, -1.52, 14.03], [-1.97, -4.57, 14.14], [-1.97, -3.05, 15.41], [-9.83, -6.09, 15.41], [-1.97, -1.52, 16.67], [-7.86, -4.57, 16.78], [-3.93, -1.52, 17.89], [-1.97, -4.6, 19.38], [-1.97, -1.52, 20.41], [-3.99, -4.6, 20.54], [-3.97, -3.11, 21.8], [-4.03, -6.08, 21.85], [-7.91, -1.53, 23.01], [-1.97, -4.47, 23.08], [-1.97, -1.53, 24.14], [-5.9, -10.66, 6.53], [-5.9, -7.62, 7.69], [-7.87, -10.67, 7.69], [-7.87, -9.12, 8.99], [-3.93, -0.04, 8.98], [-3.93, -7.62, 10.28], [-5.89, -10.66, 10.33], [-5.9, -7.62, 11.47], [-7.86, -10.67, 12.92], [-7.86, -7.62, 14.03], [-5.9, -10.67, 14.14], [-5.9, -9.14, 15.41], [-1.97, 0.0, 15.41], [-5.9, -7.62, 16.67], [-3.93, -10.67, 16.78], [-7.86, -7.62, 17.89], [-5.9, -10.63, 19.38], [-5.9, -7.6, 20.46], [-7.92, -10.65, 20.54], [-7.96, -9.18, 21.87], [-7.88, -12.16, 21.78], [-3.93, -7.62, 23.1], [-5.9, -10.77, 23.08], [-5.9, -7.74, 24.25], [-9.83, -10.66, 6.53], [-9.83, -7.62, 7.69], [-3.93, -10.67, 7.69], [-3.94, -9.12, 8.99], [-7.87, -0.04, 8.98], [-7.86, -7.62, 10.28], [-9.83, -10.66, 10.33], [-9.83, -7.62, 11.47], [-3.93, -10.67, 12.92], [-3.93, -7.62, 14.03], [-9.83, -10.67, 14.14], [-9.83, -9.14, 15.41], [-5.9, 0.0, 15.41], [-9.83, -7.62, 16.67], [-7.86, -10.67, 16.78], [-3.93, -7.62, 17.89], [-9.83, -10.65, 19.28], [-9.83, -7.64, 20.46], [-3.88, -10.65, 20.54], [-3.84, -9.18, 21.87], [-11.78, -12.16, 21.78], [-7.86, -7.62, 23.1], [-9.83, -10.59, 23.36], [-9.83, -7.49, 24.25], [-3.94, -3.55, 43.89], [-3.93, -1.31, 43.79], [-7.86, -1.74, 43.79], [-9.83, -9.65, 42.31], [-5.9, -1.52, 42.3], [-5.89, -3.56, 40.91], [-9.84, -11.68, 40.91], [-3.93, -3.56, 39.47], [-7.86, -3.56, 39.47], [-3.93, -1.52, 38.09], [-7.86, -1.52, 38.09], [-9.83, -9.65, 36.65], [-5.9, -1.52, 36.65], [-5.9, -3.55, 35.27], [-9.83, -11.68, 35.27], [-3.93, -11.68, 33.83], [-7.86, -11.68, 33.83], [-3.93, -1.52, 32.45], [-7.86, -1.52, 32.45], [-9.83, -9.63, 31.0], [-5.9, -1.52, 31.01], [-5.9, -3.58, 29.67], [-9.83, -11.65, 29.67], [-3.96, -11.67, 28.26], [-7.84, -11.67, 28.26], [-3.68, -1.52, 26.99], [-8.12, -1.52, 26.99], [-5.9, -1.52, 26.43], [-7.87, -7.62, 43.89], [-7.87, -5.37, 43.79], [-3.93, -5.8, 43.79], [-1.97, -1.52, 42.31], [-1.97, -5.59, 42.3], [-9.82, -7.62, 40.91], [-1.98, -3.56, 40.91], [-7.86, -7.62, 39.47], [-3.93, -7.62, 39.47], [-7.86, -5.59, 38.09], [-3.93, -5.59, 38.09], [-1.97, -1.52, 36.65], [-1.97, -5.59, 36.65], [-9.83, -7.62, 35.27], [-1.97, -3.55, 35.27], [-3.93, -3.56, 33.83], [-7.86, -3.56, 33.83], [-7.86, -5.59, 32.45], [-3.93, -5.59, 32.45], [-1.97, -1.52, 31.01], [-1.97, -5.63, 31.02], [-9.83, -7.61, 29.53], [-1.97, -3.61, 29.7], [-3.91, -3.57, 28.26], [-7.89, -3.57, 28.26], [-7.66, -5.49, 26.67], [-4.14, -5.49, 26.67], [-1.97, -6.12, 26.18], [-3.94, -11.68, 43.89], [-3.93, -9.43, 43.79], [-7.86, -9.86, 43.79], [-5.9, -5.59, 42.31], [-5.9, -9.65, 42.3], [-5.89, -11.68, 40.91], [-5.91, -7.62, 40.91], [-3.93, -11.68, 39.47], [-7.86, -11.68, 39.47], [-3.93, -9.65, 38.09], [-7.86, -9.65, 38.09], [-5.9, -5.59, 36.65], [-5.9, -9.65, 36.65], [-5.9, -11.68, 35.27], [-5.9, -7.62, 35.27], [-7.86, -7.62, 33.83], [-3.93, -7.62, 33.83], [-3.93, -9.65, 32.45], [-7.86, -9.65, 32.45], [-5.9, -5.61, 31.0], [-5.9, -9.6, 31.02], [-5.9, -11.62, 29.7], [-5.9, -7.63, 29.53], [-7.87, -7.62, 28.06], [-3.93, -7.62, 28.06], [-3.73, -9.75, 26.67], [-8.07, -9.75, 26.67], [-5.9, -9.11, 26.18]], "largest_force_eV_per_A": 0.035}, "notes_on_the_results": {"warnings": ["ZnSe's bare levels, and so the dipole, are those of its partly filled plane, and may be far from a real surface's. So may the line-up, where the crystals hardly bond.", "Alone, the slab of ZnSe has rearranged, moving an atom of Zn by 1.2 Å. Its bare levels are that slab's, and the work is measured against it."]}, "run_times": ["structure search with the learned potential PET-MAD and D3 (180 atoms): 244 s on 16 vCPUs (Intel Xeon).", "r²SCAN+rVV10 potentials and edges of a bulk crystal in our DFT code, 2 runs (2 to 8 atoms): 5 to 7 s each on 16 vCPUs (Intel Xeon).", "HSE06 band edges of a bulk crystal in our DFT code, 2 runs (2 to 8 atoms): 6 to 10 s each on 16 vCPUs (AMD EPYC).", "r²SCAN+rVV10 relaxation of a slab in our DFT code, 5 runs (84 to 180 atoms): 41 to 403 s each on 16 vCPUs (AMD EPYC).", "r²SCAN+rVV10 single point of a slab in our DFT code, 5 runs (84 to 180 atoms): 93 to 467 s each on 16 vCPUs (AMD EPYC, Intel Xeon)."]}